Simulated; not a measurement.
{"formula": "Ba2HoO3Cl", "space_group": "P4/nmm", "property": "effective masses", "method": {"name": "r²SCAN without spin–orbit coupling or phonons, as the bare bands' conductivity masses, averaged over each edge's carriers at 300 K", "program": "Our DFT code and BoltzTraP2 26.3.1", "known_error": "We have no test with 4f electrons in the core, and in our tests against HSE06 with spin–orbit coupling, r²SCAN's mean masses were 8% off for the electrons of 12 semiconductors and 13% off for the holes of nine, which were mostly too light."}, "notes": ["A carrier's mass is the harmonic mean over directions.", "The distance to the next band is the least at one k-point, among the states within 0.1 eV of the edge.", "Real 4f levels, which are left out, can lie within the gap, and then take the place of a band edge.", "Values are capped at 50 mₑ. A heavier mass is only rough, and the interpolation's noise can make it far too light.", "The remaining notes are on the crystal's structure and ground state.", "Ho is calculated as trivalent, with its 4f electrons held in the core, so their moment and levels are left out. Its PAW file is pslibrary's, regenerated with an added f projector that was set by agreement with VASP.", "The gap in r²SCAN is usually too narrow, but the 4f levels that are left out, above all Pr's and Tb's, can really lie inside a wide gap, and make the real one narrower still."], "structure": {"origin_choice": 2, "cell": {"a": 4.379, "c": 14.833}, "sites": [["Ba", "2c", 0.25, 0.25, 0.0951], ["Ba", "2c", 0.25, 0.25, 0.3525], ["Ho", "2c", 0.25, 0.25, 0.7823], ["O", "2c", 0.25, 0.25, 0.9258], ["O", "4f", 0.75, 0.25, 0.2407], ["Cl", "2c", 0.25, 0.25, 0.5761]], "relaxed_in": "r²SCAN", "starting_structure": "a guess, made by putting other elements into another crystal's structure, and relaxing or resizing it with learned potentials"}, "values": {"electron_mass_mₑ": 0.75, "electron_masses_by_direction_mₑ": {"in the ab plane": 0.54, "along c": 3.5}, "electron_density_of_states_mass_mₑ": 0.83, "effective_density_of_conduction_states_at_300_K_per_cm3": 1.9e+19, "conduction_bottom_at": "Γ", "distance_to_the_next_conduction_band_eV": 0.57, "hole_mass_mₑ": 1.6, "hole_masses_by_direction_mₑ": {"in the ab plane": 1.1, "along c": "over 50"}, "hole_density_of_states_mass_mₑ": 3.8, "effective_density_of_valence_states_at_300_K_per_cm3": 1.8e+20, "valence_top_at": "Γ", "distance_to_the_next_valence_band_eV": 0.0}, "ground_state": {"method": "r²SCAN", "program": "our DFT code", "energy_above_hull_meV_per_atom": 0, "magnetic_order_without_4f_moments": "none"}, "notes_on_the_results": {"notes": ["Holes, whose edge lies at Γ: 1.05 mₑ in the ab plane and 140 along c, with a harmonic mean of 1.57. Their density-of-states mass, with all bands and valleys, is 3.79 mₑ. Two bands meet at the edge, to within 5 meV."]}, "run_times": {"this_property": ["Our DFT code, r²SCAN single point with band energies, 3 runs (14 atoms, 32 k-points): from 10 s (bands at 1 k-point) to 19 s (bands at 40 k-points) on 4 vCPUs (Intel Xeon), summing to 42 s.", "Our DFT code, r²SCAN single point with band energies, 4 runs (14 atoms, 32 k-points): from 13 s (bands at 94 k-points) to 24 s (bands at 320 k-points) on 16 vCPUs (Intel Xeon), summing to 66 s.", "BoltzTraP2, band interpolation and Boltzmann transport (14 atoms, 5 bands, 255 irreducible k-points): 12 s on 4 vCPUs (AMD EPYC).", "Together these used 21 vCPU-minutes."]}}